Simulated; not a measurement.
{"reaction": "Ir(EtCp)(CO) + SiH2Cl2 → Ir(SiH2Cl)(EtCp)Cl(CO)", "what": "Oxidative addition in the gas: the metal inserts into the Si–Cl bond of SiH2Cl2.", "abbreviations": {"EtCp": "ethylcyclopentadienyl, C7H9"}, "about": "One reaction of two uncharged molecules in the gas. The first is a precursor for atomic layer or chemical vapour deposition, a fragment of one or the product of its earlier exchanges, and the other a co-reactant, etchant, by-product or radical that it may meet. Such reactions run where doses overlap, and are only analogues of those on a surface. The reaction was listed by rule, so the same pair may react faster in another way, and its molecules may never have been made. Each is taken as a monomer, though some, such as BH3 and many of Al's, dimerise. Formulas show which atoms are joined, and no multiple bonds.", "method": {"program": "PySCF 2.15.1, in Gaussian basis sets with density fitting. Elements beyond Kr have scalar-relativistic core potentials, and lighter ones no relativity.", "search": "The learned potential OrbMol-v2 searched each molecule's shapes, conformers and spins. It sought the path from random guesses with the bonds half made, and by drawing the free molecules together, and followed each saddle down on both sides. Isomers of one complex are taken to interconvert freely.", "structures": "The lowest few forms of each molecule and the lowest path's saddles were relaxed in ωB97X-D3(BJ), in def2-TZVP with def2-SVP on C and H. So were that path's intermediates, and the reactants' complex and the deepest one where the potential binds them by over 34 kJ/mol, in one whole spin. That functional also gave the harmonic vibrations (by finite differences), the dipoles, the Mayer bond orders and the Hirshfeld charges, whose free atoms are spherical, spin-restricted Hartree–Fock ones.", "energies": "Single points on those structures in def2-TZVPD, with no counterpoise correction. ωB97M-V is the main method, and each molecule has the spin that is lowest in it. Open shells are unrestricted, and so is a singlet saddle, pair's complex or molecule with a partly filled d shell, where ωB97X-D3(BJ) finds that lower. Those states were tested for stability only in that functional, from which the others start. The d⁰ molecules of Cr, Ru and Os were tested too, unless a doubt says otherwise, but are taken as open shells only where all four functionals prefer that by 8 kJ/mol or more, since exact exchange favours it. Other singlet molecules are restricted and untested. r²SCAN has no exact exchange, and usually puts barriers too low. Spin–orbit coupling is left out, but for the levels of free O, OH and halogen atoms, which are from separate first-order PBE0 runs in our DFT code.", "thermal_terms": "Ideal gases at 1 bar, of rigid rotors with unscaled harmonic vibrations, each in one conformer. The entropy of modes under about 100 cm⁻¹ is damped by Grimme's formula. All the methods share these terms.", "rates": "Transition-state theory from the free reactants over each saddle, with Eckart's tunnelling. That is in series with their meeting, as hard spheres 5 Å across, and with the products' parting, by detailed balance with such a meeting (or for a single product, with its falling apart at kT/h). They're forward rates, in the limit of high pressure, with any complex in a steady state. An error of 10 kJ/mol changes one eightfold at 300 °C. The shared entropies' error can be tenfold too, and isn't in the spread."}, "known_errors": ["Against measurements on small molecules, ωB97M-V missed three of our five marks. Its reaction enthalpies are off by 7 kJ/mol on average (8%) in 27 cases with no transition metal, which passed, and by 20 (24%) in 14 with one, which missed. Its 16 rates of abstraction are off threefold on average, which passed. Its 12 other rates are off twentyfold, and their changes between like cases by 106%, which missed. The worst are its only two of transition metals: Ti(NMe2)4 with NH3 is ten million times too slow, for no known reason, and Fe(CO)4 with H2, which changes spin, 20,000 times too fast. Its 20 activation energies are off by 7 kJ/mol (42%), which missed. In that order CCSD(T), which lacks that Ti case, is off by 6%, 16%, elevenfold, eightfold and 21%. Four more cases have no calculated rate. Nearly all the rates are of silanes and germanes, and none is of Mo, W, Ru, Rh or Ir, nor of an exchange between centres, a silylation, an addition to an oxo or a transfer of O.", "In 47 random cases with a rate, most of them small, a separate search from other random starts gave one over ten times higher in 1 (2%), by 300,000 times, and over ten times lower in 2.", "DFT refines only the potential's lowest saddle for a stage, unless that fails. "], "molecules": {"Ir(EtCp)(CO)": {"spin": "triplet", "other_spins_over_it_kJ_mol": {"singlet, as one determinant that mixes spins (⟨S²⟩ is 0.46 in ωB97M-V), so the pure spin's gap can be twice this": {"ωB97M-V": 6.8, "PW6B95-D3(BJ)": 3.1, "PBE0-D3(BJ)": 6.2, "r²SCAN-D4": 9.1}}, "charges_e": ["Ir +0.02"], "dipole_D": 3.22, "symmetry_number": 1}, "SiH2Cl2": {"spin": "singlet", "reacting_bonds": ["Si–Cl 2.04 Å, order 1.18"], "charges_e": ["Si +0.35"], "dipole_D": 1.23, "symmetry_number": 2}, "Ir(SiH2Cl)(EtCp)Cl(CO)": {"spin": "singlet", "reacting_bonds": ["Ir–Si 2.34 Å, order 0.84", "Ir–Cl 2.35 Å, order 0.74"], "charges_e": ["Ir +0.12"], "dipole_D": 5.74, "symmetry_number": 1}}, "the_parted_bond_in_the_product": "Si–Cl 2.95 Å, order 0.11", "reaction_enthalpy_at_298_K_kJ_mol": {"ωB97M-V": -227.5, "PW6B95-D3(BJ)": -223.7, "PBE0-D3(BJ)": -227.0, "r²SCAN-D4": -214.2, "range": "13.3 kJ/mol, 6% of their mean size", "signs": "agree"}, "of_which_zero_point_kJ_mol": 7.6, "reaction_entropy_at_298_K_J_mol_K": -200.1, "ωB97M-V_reaction_free_energy_at_1_bar_kJ_mol": {"100 °C": -152.2, "200 °C": -131.5, "300 °C": -110.9, "400 °C": -90.3}, "paths": [{"whole_spin": "singlet", "tries": 88, "path": "The lowest found. A lower one may exist.", "stages": [{"no_barrier": "On the potential the free reactants can fall together into the product with no barrier. ωB97X-D3(BJ) single points at 27 places on that approach, from +15 to -260 kJ/mol over those molecules in their lowest spins, show none over 4 kJ/mol, though one between two of them wouldn't show, and that functional and basis tend to bind more than ωB97M-V does."}]}, {"whole_spin": "triplet", "tries": 208, "path": "The lowest found. A lower one may exist.", "stages": [{"saddle_between": "the reactants' complex and the product, by descents in DFT", "imaginary_mode_cm-1": "83i", "enthalpy_over_the_free_reactants_at_298_K_kJ_mol": {"ωB97M-V": 13.3, "PW6B95-D3(BJ)": 3.9, "PBE0-D3(BJ)": 3.8, "r²SCAN-D4": 0.6, "range": "12.7 kJ/mol, of values near zero", "signs": "too near zero to tell"}, "of_which_zero_point_kJ_mol": 1.0, "entropy_at_298_K_J_mol_K": -191.2, "parting": ["Si–Cl 2.72 Å, order 0.30"], "forming": ["Ir–Si 2.34 Å, order 0.84", "Ir–Cl 2.71 Å, order 0.48"], "charge_on_the_first_reactants_atoms_e": 0.36, "spin_on_them": 1.46, "structure_Å": "Ir 0.00 0.00 0.00; C -1.20 0.14 -3.55; H -1.78 0.59 -2.74; H -1.41 -0.95 -3.57; H -1.56 0.55 -4.50; C 0.29 0.43 -3.37; H 0.86 0.06 -4.23; H 0.45 1.52 -3.32; C 0.89 -0.18 -2.13; C 0.69 -1.52 -1.64; H 0.03 -2.27 -2.08; C 1.50 -1.70 -0.49; H 1.55 -2.60 0.12; C 2.18 -0.46 -0.22; H 2.89 -0.27 0.59; C 1.84 0.45 -1.27; H 2.18 1.48 -1.35; C -1.88 -0.06 0.12; O -3.02 -0.10 0.18; Cl 1.91 2.62 1.78; Si 0.14 1.56 1.74; H -0.98 2.43 2.15; H 0.32 0.55 2.85; Cl -0.49 2.57 -0.70"}], "lowest_complexes_found": [{"what": "the reactants' complex", "enthalpy_over_the_free_reactants_at_298_K_kJ_mol": {"ωB97M-V": -20.1, "PW6B95-D3(BJ)": -32.1, "PBE0-D3(BJ)": -31.0, "r²SCAN-D4": -31.5, "range": "12.0 kJ/mol, 42% of their mean size", "signs": "agree"}, "entropy_at_298_K_J_mol_K": -181.9, "parting": ["Si–Cl 2.24 Å, order 0.80"], "forming": ["Ir–Si 2.37 Å, order 0.69", "Ir–Cl 2.86 Å, order 0.25"], "other_bonds_between_the_two": ["Ir–Cl 2.89 Å, order 0.24"], "charge_on_the_first_reactants_atoms_e": 0.3, "spin_on_them": 1.43}]}], "rates": {"whole_spin": "singlet", "no_saddle": "The methods enter only by the reaction's free energy, so their agreement says nothing of the rate's error.", "°C": [100, 200, 300, 400], "log10_rate_constant_cm3_per_molecule_and_s": {"hard spheres": [-9.6, -9.5, -9.5, -9.5]}, "ωB97M-V_log10_chance_per_collision": [0.0, 0.0, 0.0, 0.0], "ωB97M-V_limited_at_300_°C_by": "the reactants' meeting, so this is only a ceiling, and the need to line up can make the real rate far lower"}, "doubts": ["A single product has to lose its energy in collisions, so at a reactor's low pressure the rate can be far lower, or the product may fall apart in another way.", "An open 5d shell has strong spin–orbit coupling, which is left out, and can move these energies by tens of kJ/mol.", "Some of these results are doubtful; see the notes after them."], "notes_on_the_results": {"doubts": ["DFT didn't confirm the potential's lowest saddle for a stage of the triplet path, so the one given is from its next, which was up to 39 kJ/mol higher.", "The rate is the singlet path's, which the reactants in their lowest spins can reach only by a change of spin. That crossing wasn't calculated, and can make it far slower.", "The triplet path, which the reactants enter with no crossing, gives a log10 rate constant of -17.4 at 300 °C in ωB97M-V, which is what would remain if they never crossed on the way in."]}, "run_times": ["search over shapes, conformers and spins, with the learned potential OrbMol-v2, 3 runs (5 to 24 atoms): 13 to 301 s each on 4 vCPUs (AMD EPYC, Intel Xeon).", "ωB97X-D3(BJ) relaxations and vibrations, and single points in four functionals, in PySCF, 2 runs (19 to 24 atoms): 2,675 to 4,635 s each on 16 vCPUs (AMD EPYC).", "ωB97X-D3(BJ) relaxations and vibrations, and single points in four functionals, in PySCF (5 atoms): 66 s on 4 vCPUs (AMD EPYC).", "search for a reaction's path, with the learned potential OrbMol-v2, 3 runs (24 atoms): 737 to 1,442 s each on 16 vCPUs (AMD EPYC).", "ωB97X-D3(BJ) single points along a path, in PySCF (24 atoms): 2,950 s on 16 vCPUs (AMD EPYC).", "ωB97X-D3(BJ) saddle search and vibrations, and single points in four functionals, in PySCF (24 atoms): 23,445 s on 16 vCPUs (AMD EPYC).", "ωB97X-D3(BJ) descents from a saddle, in PySCF (24 atoms): 9,078 s on 16 vCPUs (Intel Xeon).", "ωB97X-D3(BJ) relaxation of a complex, its vibrations, and single points in four functionals, in PySCF (24 atoms): 4,915 s on 16 vCPUs (AMD EPYC)."]}